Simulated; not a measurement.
{"formula": "Bi2(CO3)3", "space_group": "I2_13", "property": "phonon spectrum", "method": {"name": "harmonic phonons by finite displacements in r²SCAN", "program": "Our DFT code for the forces and phonopy 4.13 for the interpolation, with our own scripts for the force constants and sums", "known_error": "In our tests of r²SCAN, 11 of 136 crystals with a measured structure had an imaginary mode, and in 7 crystals whose lowest mode was at 20i to 73i cm⁻¹, VASP's lay within 9 cm⁻¹ of it."}, "notes": ["The force constants are from frozen waves at 3 distinct wavevectors, on a superlattice that is at least 16 Å across.", "The LO–TO splitting is from Born charges and ε∞ found by perturbation theory in our DFT code with r²SCAN.", "The optical frequencies at Γ are without the shift of the longitudinal modes.", "The zone's boundary is listed only where a wave doubles the cell.", "The dispersion's lines are in the reciprocal axes of the conventional cell, and run from Γ up to the wave that doubles the primitive cell. A point with * is interpolated, which is least sure for the lowest branches, and can make a real mode imaginary. At ζ = 0 the longitudinal modes have their shift for that direction.", "A negative frequency is an imaginary one.", "The vibrations are calculated without spin–orbit coupling, which can shift them with such heavy atoms.", "The remaining notes are on the crystal's structure and ground state.", "With spin–orbit coupling a gap in r²SCAN is usually too narrow, so it needn't be nearer the real one than the gap without."], "caution": "Some of these results are doubtful; see the notes after them.", "structure": {"cell": {"a": 9.42}, "sites": [["Bi", "8a", 0.0311, 0.0311, 0.0311], ["C", "12b", 0.3332, 0, 0.25], ["O", "12b", 0.4684, 0, 0.25], ["O", "24c", 0.0006, 0.1307, 0.2668]], "relaxed_in": "r²SCAN", "starting_structure": "a guess, made by putting other elements into another crystal's structure, and relaxing or resizing it with learned potentials"}, "values": {"has_imaginary_modes": true, "most_imaginary_frequency_cm-1": -55, "most_imaginary_at": "H", "highest_frequency_cm-1": 1528, "optical_frequencies_at_gamma_cm-1": [43, 43, 43, 49, 49, 49, 62, 62, 62, 69, 104, 104, 104, 114, 114, 114, 115, 115, 138, 140, 140, 140, 162, 162, 162, 173, 173, 173, 173, 173, 189, 205, 205, 205, 220, 220, 220, 223, 223, 276, 276, 276, 324, 324, 324, 699, 699, 699, 706, 706, 714, 743, 743, 743, 760, 760, 760, 813, 813, 813, 820, 820, 820, 1098, 1098, 1098, 1114, 1116, 1116, 1422, 1422, 1422, 1447, 1447, 1447, 1481, 1481, 1496, 1499, 1499, 1499], "highest_longitudinal_frequency_at_gamma_cm-1": 1526, "frequencies_at_zone_boundary_cm-1": {"H": [-55, 26, 26, 35, 35, 35, 58, 66, 66, 82, 82, 82, 99, 99, 99, 104, 104, 110, 112, 112, 112, 145, 145, 154, 154, 154, 162, 162, 162, 168, 168, 168, 176, 183, 183, 183, 214, 214, 214, 247, 247, 260, 260, 260, 295, 329, 329, 329, 701, 701, 701, 711, 711, 711, 737, 737, 757, 757, 757, 763, 812, 812, 818, 818, 818, 822, 1099, 1099, 1099, 1115, 1115, 1115, 1413, 1425, 1425, 1458, 1458, 1458, 1482, 1482, 1482, 1526, 1526, 1526], "N": [32, 33, 38, 40, 51, 60, 67, 67, 68, 75, 78, 87, 90, 100, 103, 106, 111, 117, 121, 122, 128, 135, 137, 143, 150, 156, 157, 162, 166, 172, 180, 180, 183, 185, 188, 201, 211, 219, 220, 240, 243, 257, 258, 286, 300, 301, 320, 334, 699, 702, 702, 705, 708, 708, 741, 748, 752, 757, 759, 761, 813, 813, 815, 817, 821, 822, 1099, 1106, 1106, 1108, 1108, 1115, 1421, 1433, 1435, 1443, 1459, 1460, 1472, 1483, 1485, 1510, 1512, 1521]}, "dispersion_cm-1": {"(ζ, 0, 0)": {"ζ = 0": [0, 0, 0, 43, 43, 47, 49, 49, 58, 62, 62, 69, 101, 104, 104, 111, 114, 114, 115, 115, 137, 138, 140, 140, 158, 162, 162, 171, 173, 173, 173, 173, 189, 196, 205, 205, 217, 220, 220, 223, 223, 266, 276, 276, 290, 324, 324, 326, 699, 699, 702, 706, 706, 714, 743, 743, 745, 760, 760, 761, 813, 813, 814, 820, 820, 821, 1098, 1098, 1100, 1114, 1116, 1116, 1422, 1422, 1440, 1447, 1447, 1481, 1481, 1484, 1496, 1499, 1499, 1526], "ζ = 1/2*": [11, 27, 33, 41, 47, 54, 58, 63, 67, 69, 79, 84, 88, 97, 100, 103, 112, 113, 115, 121, 125, 132, 141, 141, 151, 154, 162, 162, 168, 175, 179, 179, 181, 183, 186, 206, 212, 215, 217, 237, 242, 261, 268, 278, 296, 305, 330, 332, 698, 701, 705, 705, 707, 712, 737, 748, 750, 755, 761, 762, 813, 813, 815, 818, 820, 822, 1099, 1099, 1107, 1108, 1114, 1117, 1418, 1424, 1437, 1448, 1453, 1467, 1479, 1480, 1486, 1509, 1516, 1527], "ζ = 1": [-55, 26, 26, 35, 35, 35, 58, 66, 66, 82, 82, 82, 99, 99, 99, 104, 104, 110, 112, 112, 112, 145, 145, 154, 154, 154, 162, 162, 162, 168, 168, 168, 176, 183, 183, 183, 214, 214, 214, 247, 247, 260, 260, 260, 295, 329, 329, 329, 701, 701, 701, 711, 711, 711, 737, 737, 757, 757, 757, 763, 812, 812, 818, 818, 818, 822, 1099, 1099, 1099, 1115, 1115, 1115, 1413, 1425, 1425, 1458, 1458, 1458, 1482, 1482, 1482, 1526, 1526, 1526]}, "(ζ, ζ, 0)": {"ζ = 0": [0, 0, 0, 43, 43, 47, 49, 49, 58, 62, 62, 69, 101, 104, 104, 111, 114, 114, 115, 115, 137, 138, 140, 140, 158, 162, 162, 171, 173, 173, 173, 173, 189, 196, 205, 205, 217, 220, 220, 223, 223, 266, 276, 276, 290, 324, 324, 326, 699, 699, 702, 706, 706, 714, 743, 743, 745, 760, 760, 761, 813, 813, 814, 820, 820, 821, 1098, 1098, 1100, 1114, 1116, 1116, 1422, 1422, 1440, 1447, 1447, 1481, 1481, 1484, 1496, 1499, 1499, 1526], "ζ = 1/24*": [-2, 7, 9, 43, 44, 47, 48, 50, 58, 62, 63, 69, 101, 103, 104, 111, 113, 114, 115, 116, 136, 139, 139, 142, 158, 160, 163, 171, 171, 173, 173, 174, 188, 198, 204, 206, 217, 219, 220, 223, 224, 266, 274, 277, 291, 321, 326, 328, 699, 700, 702, 706, 706, 714, 741, 744, 745, 760, 760, 761, 813, 813, 814, 820, 820, 821, 1098, 1098, 1100, 1114, 1116, 1116, 1421, 1422, 1440, 1447, 1448, 1481, 1481, 1484, 1496, 1496, 1502, 1526], "ζ = 1/4*": [15, 29, 41, 44, 49, 51, 55, 62, 63, 66, 79, 81, 95, 100, 102, 110, 112, 115, 116, 119, 129, 131, 143, 147, 149, 154, 156, 166, 170, 173, 176, 180, 181, 192, 196, 211, 213, 219, 221, 226, 238, 262, 268, 287, 296, 302, 323, 336, 698, 702, 703, 705, 706, 712, 739, 747, 752, 757, 760, 761, 813, 813, 814, 818, 821, 821, 1099, 1101, 1102, 1112, 1113, 1116, 1421, 1425, 1441, 1445, 1451, 1473, 1476, 1483, 1486, 1502, 1514, 1523], "ζ = 1/2": [32, 33, 38, 40, 51, 60, 67, 67, 68, 75, 78, 87, 90, 100, 103, 106, 111, 117, 121, 122, 128, 135, 137, 143, 150, 156, 157, 162, 166, 172, 180, 180, 183, 185, 188, 201, 211, 219, 220, 240, 243, 257, 258, 286, 300, 301, 320, 334, 699, 702, 702, 705, 708, 708, 741, 748, 752, 757, 759, 761, 813, 813, 815, 817, 821, 822, 1099, 1106, 1106, 1108, 1108, 1115, 1421, 1433, 1435, 1443, 1459, 1460, 1472, 1483, 1485, 1510, 1512, 1521]}, "(ζ, ζ, ζ)": {"ζ = 0": [0, 0, 0, 43, 43, 47, 49, 49, 58, 62, 62, 69, 101, 104, 104, 111, 114, 114, 115, 115, 137, 138, 140, 140, 158, 162, 162, 171, 173, 173, 173, 173, 189, 196, 205, 205, 217, 220, 220, 223, 223, 266, 276, 276, 290, 324, 324, 326, 699, 699, 702, 706, 706, 714, 743, 743, 745, 760, 760, 761, 813, 813, 814, 820, 820, 821, 1098, 1098, 1100, 1114, 1116, 1116, 1422, 1422, 1440, 1447, 1447, 1481, 1481, 1484, 1496, 1499, 1499, 1526], "ζ = 1/2*": [42, 42, 49, 49, 62, 62, 73, 73, 82, 82, 89, 89, 90, 90, 111, 111, 120, 120, 121, 121, 127, 127, 145, 145, 154, 154, 165, 165, 170, 170, 177, 177, 182, 182, 196, 196, 206, 206, 234, 234, 240, 240, 274, 274, 305, 305, 324, 324, 701, 701, 704, 704, 707, 707, 749, 749, 755, 755, 757, 757, 813, 813, 816, 816, 822, 822, 1106, 1106, 1106, 1106, 1109, 1109, 1432, 1432, 1435, 1435, 1460, 1460, 1472, 1472, 1499, 1499, 1515, 1515], "ζ = 1": [-55, 26, 26, 35, 35, 35, 58, 66, 66, 82, 82, 82, 99, 99, 99, 104, 104, 110, 112, 112, 112, 145, 145, 154, 154, 154, 162, 162, 162, 168, 168, 168, 176, 183, 183, 183, 214, 214, 214, 247, 247, 260, 260, 260, 295, 329, 329, 329, 701, 701, 701, 711, 711, 711, 737, 737, 757, 757, 757, 763, 812, 812, 818, 818, 818, 822, 1099, 1099, 1099, 1115, 1115, 1115, 1413, 1425, 1425, 1458, 1458, 1458, 1482, 1482, 1482, 1526, 1526, 1526]}}, "density_of_states": {"bin_width_cm-1": 100, "percent_of_modes": [17, 25, 12, 4, 0, 0, 1, 13, 7, 0, 1, 6, 0, 0, 11, 4], "percent_imaginary": 0.1}, "mean_frequency_cm-1": null, "zero_point_energy_meV_per_atom": null, "vibrational_entropy_J_per_K_mol_atoms": null, "isochoric_heat_capacity_J_per_K_mol_atoms": null}, "ground_state": {"method": "r²SCAN", "program": "our DFT code", "energy_above_hull_meV_per_atom": 0, "magnetic_order": "none"}, "notes_on_the_results": {"notes": ["There are imaginary modes at 1 of the 3 wavevectors that were calculated. The lowest calculated mode is 55i cm⁻¹ at H. It has 78% of its kinetic energy on O and 14% on Bi. O moves furthest. So the crystal would distort at 0 K, unless zero-point motion prevents it. Heat can make such a structure stable, which harmonic phonons can't show.", "The sums over the modes don't count as values, since they need every mode to be real. With every imaginary mode taken as a real one of the same size, the sums over the zone give a mean frequency of 539 cm⁻¹, a zero-point energy of 100.3 meV per atom, and at 298 K an entropy of 22.1 and a heat capacity of 15.8 J/(K·mol of atoms). The lowest gap in the spectrum runs from 337 to 698 cm⁻¹.", "The remaining notes are on the crystal's structure and ground state.", "Without spin–orbit coupling, a wide gap in r²SCAN of an oxide of Bi is typically within about 10% of the measured edge of absorption."]}, "run_times": {"this_property": ["Our DFT code, r²SCAN single point (28 atoms, 32 k-points): 15 s on 4 vCPUs (AMD EPYC).", "Our DFT code, r²SCAN single point, 66 runs: from 9 s (28 atoms, 32 k-points) to 37 s (56 atoms, 16 k-points) on 16 vCPUs (AMD EPYC), summing to 27 min.", "Our DFT code, r²SCAN DFPT permittivity and Born charges with their ground state (28 atoms, 3×3×3 k-mesh, further k-points of its own for the field's response): 26 s on 16 vCPUs (AMD EPYC).", "phonopy, phonon spectrum and thermal properties from given force constants (28 atoms): 3 s on 4 vCPUs (AMD EPYC).", "phonopy, phonon density of states from given force constants (28 atoms): 2 s on 4 vCPUs (AMD EPYC).", "phonopy, phonon dispersion from given force constants (28 atoms): 2 s on 4 vCPUs (AMD EPYC).", "Together these used 7.4 vCPU-hours."]}}